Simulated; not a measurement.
{"formula": "Cm2WN4", "space_group": "Fddd", "property": "orbital make-up of the electronic states", "method": {"name": "r²SCAN, with Löwdin's projections of the states", "program": "our DFT code", "known_error": "In our tests on 61 crystals, our DFT code and VASP agreed within 0.05 eV on a centre and 1 point on a share nine times in ten, but another choice of orbitals often changes a share by 10 to 60% of itself, and typically moves a centre by 0.1 eV, or by 0.3 for an early metal's d and 0.7 for a metal's p."}, "notes": ["Our DFT code projects the states on free atoms' orbitals, made orthogonal by Löwdin's method, and our own script averages over energy, so counts and shares are approximate.", "A shell's centre is the mean energy of the middle 80% of its filled states, over all its element's atoms, and its marks are the means around their 10% and 90% points. Its count includes its share of the bonds, so a formally empty shell has one too.", "What a shell has below the lowest energy that is counted, as in the 2s bands of N, O and F, is left out, so its count can be short.", "Energies are from the valence-band top, and states are counted down to −12 eV. A shell may have gaps between its marks, so its centre is a mean and needn't be a level. Weight in a distant band can pull a mark far out, and the centre too.", "In reality the 5f states of Cm are much changed by spin–orbit coupling and by correlation, which are left out, so their figures are only a rough guide.", "The shares of the highest filled and the lowest empty state are means over any states that are degenerate with them. Those within 0.3 eV can differ, since a flatter band nearby can outweigh that state.", "The rest of the states lies in shells that aren't named, such as most elements' outer s, or in no orbital, as between the atoms. Most metals' empty p shells aren't projected on, so their neighbours' counts and shares take in part of that weight.", "The d shell of Cm is wide enough to take in part of the neighbours' states, so its weight in the filled states can be too high.", "These states are calculated without spin–orbit coupling, which would split W 5d.", "The remaining notes are on the crystal's structure and ground state.", "Nearly all the compounds of Cm from which the hull is built are copies of like elements' compounds, so a missing competing phase is likelier than usual.", "The gap in r²SCAN is typically 20 to 30% too narrow, by our tests.", "With spin–orbit coupling a gap in r²SCAN is usually too narrow, so it needn't be nearer the real one than the gap without.", "r²SCAN can choose the wrong magnetic order, or give one to a crystal that really has none."], "structure": {"origin_choice": 2, "cell": {"a": 6.597, "b": 10.468, "c": 12.743}, "sites": [["Cm", "16f", 0.125, 0.435, 0.125], ["W", "8a", 0.125, 0.125, 0.125], ["N", "32h", 0.0357, 0.2594, 0.4492]], "relaxed_in": "r²SCAN", "starting_structure": "a guess, made by putting other elements into another crystal's structure, with its cell estimated from like compounds, by learned potentials and a fit to DFT's volumes"}, "values": {"filled_shells": {"Cm 6d": {"electrons_per_atom": 1.4, "centre_eV": -2.75, "lower_mark_eV": -4.4, "upper_mark_eV": -0.9}, "Cm 5f": {"electrons_per_atom": 7.1, "centre_eV": -1.77, "lower_mark_eV": -2.6, "upper_mark_eV": -0.9}, "W 5d": {"electrons_per_atom": 3.5, "centre_eV": -3.77, "lower_mark_eV": -4.7, "upper_mark_eV": -2.1}, "N 2p": {"electrons_per_atom": 4.0, "centre_eV": -2.52, "lower_mark_eV": -4.3, "upper_mark_eV": -0.6}}, "shares_within_0.3_eV_of_the_valence_band_top_percent": {"N 2p": 61, "Cm 5f": 28, "Cm 6d": 6, "W 5d": 1, "the rest": 4}, "shares_within_0.3_eV_of_the_conduction_band_bottom_percent": {"Cm 6d": 38, "W 5d": 21, "N 2p": 12, "Cm 5f": 9, "the rest": 21}, "shares_of_the_highest_filled_state_percent": {"N 2p": 64, "Cm 5f": 28, "Cm 6d": 5, "the rest": 3}, "shares_of_the_lowest_empty_state_percent": {"Cm 6d": 41, "W 5d": 21, "N 2p": 9, "Cm 5f": 6, "the rest": 23}}, "ground_state": {"method": "r²SCAN", "program": "our DFT code", "energy_above_hull_meV_per_atom": 0, "magnetic_order": "antiferromagnetic"}, "run_times": {"this_property": ["Our DFT code, r²SCAN single point with density of states (14 atoms, 5×5×5 k-mesh, 11×11×11 k-mesh for the density of states, spin-polarised): 1.8 min on 16 vCPUs (Intel Xeon)."]}}